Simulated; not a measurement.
{"material": "amorphous Ge₂₂Sb₁₅Te₆₃", "family": "chalcogenide glasses", "design": {"Ge": 22, "As": 0, "Sb": 15, "Si": 0, "Ga": 0, "chalcogens": {"Te": 100}}, "nominal_atomic_percent": {"Ge": 22, "Sb": 15, "Te": 63.0}, "method": "One small cell of this glass, which a learned potential quenched from the melt. r²SCAN-D3 in the DFT code relaxed the atoms without spin, in a cell whose volume the potential had set, and HSE06 was run on the result. A gap lies between a cell's highest filled and lowest empty levels at Γ. The gap without tail states leaves about four orbitals per hundred atoms out of each band. The formation energy is from the elements' crystals, with no correction. The quench is many orders of magnitude faster than any real melt's, and the glass has no hydrogen or pores, so a deposited film may be denser or lighter. This composition may crystallise or unmix when it is really melted. In tests r²SCAN-D3 lowered the potential's resting cells by 20 to 75 meV/atom, so the potential's structures are approximate.", "check_against_measurements": "None of these values has been checked against measurements.", "atoms_in_the_cell": {"Ge": 17, "Sb": 12, "Te": 50}, "shows_crystalline_order": false, "formation_energy_ev_per_atom": 0.027, "r2scan_gap_ev": 0.563, "r2scan_gap_without_tail_states_ev": 0.914, "hse06_gap_ev": 0.784, "hse06_gap_without_tail_states_ev": 1.215, "relaxation": {"converged": true, "steps": 18, "energy_change_ev": -2.224, "largest_force_left_ev_per_angstrom": 0.038}, "structure_from_the_learned_potential": {"cubic_cell_side_angstrom": 13.869, "positions_angstrom": {"Ge": [[8.022, 7.288, 13.217], [3.512, 0.625, 2.559], [1.242, 4.615, 5.488], [6.656, 0.441, 0.532], [7.626, 5.483, 11.539], [10.652, 8.608, 2.299], [10.949, 13.368, 8.087], [9.702, 10.275, 9.327], [4.379, 7.433, 12.532], [12.127, 6.329, 13.63], [0.68, 4.309, 9.22], [0.465, 8.765, 0.978], [13.059, 12.735, 1.277], [5.221, 5.597, 5.672], [2.839, 13.59, 12.815], [3.686, 2.045, 9.374], [8.931, 11.69, 5.625]], "Sb": [[6.495, 10.926, 12.17], [11.863, 2.742, 6.08], [8.014, 5.821, 8.812], [6.915, 12.955, 10.022], [8.985, 5.349, 5.387], [1.254, 4.777, 1.502], [11.206, 3.506, 10.872], [0.134, 12.25, 6.009], [1.742, 10.49, 10.865], [0.204, 8.332, 8.081], [7.469, 9.012, 4.923], [4.835, 12.149, 6.043]], "Te": [[13.198, 0.828, 8.128], [1.753, 7.362, 12.978], [10.397, 3.677, 3.702], [3.503, 11.18, 13.606], [10.183, 7.654, 8.261], [1.424, 0.787, 0.91], [5.108, 1.121, 12.402], [1.72, 10.544, 2.443], [9.0, 9.452, 12.09], [9.049, 0.427, 6.542], [5.065, 5.003, 11.893], [5.258, 12.49, 1.974], [0.928, 13.175, 11.036], [8.233, 9.957, 2.267], [5.094, 9.042, 10.57], [2.095, 2.991, 11.218], [7.198, 2.574, 1.923], [11.214, 0.618, 0.188], [2.104, 6.611, 9.245], [4.566, 3.05, 2.564], [10.453, 7.815, 5.03], [2.125, 10.457, 7.958], [12.984, 3.793, 13.815], [2.206, 2.969, 7.323], [7.284, 10.816, 8.163], [2.889, 6.472, 4.781], [12.88, 5.398, 6.635], [4.088, 13.308, 9.138], [10.358, 11.815, 3.279], [11.41, 10.96, 7.063], [6.886, 6.204, 3.65], [0.583, 2.938, 3.618], [13.01, 9.397, 10.5], [11.161, 6.311, 11.013], [9.915, 3.188, 8.271], [6.791, 13.417, 4.384], [2.708, 13.811, 4.991], [10.115, 12.922, 10.484], [8.773, 3.21, 12.266], [6.056, 3.109, 8.881], [0.033, 9.783, 4.546], [8.853, 13.014, 13.791], [4.698, 9.739, 4.553], [13.528, 6.861, 2.642], [12.159, 9.913, 0.089], [9.704, 6.239, 1.111], [12.476, 13.71, 3.914], [5.889, 8.113, 0.671], [5.857, 7.254, 7.602], [5.886, 3.051, 6.123]]}}, "structure_relaxed_by_dft": {"cubic_cell_side_angstrom": 13.869, "positions_angstrom": {"Ge": [[7.976, 7.345, 13.005], [3.42, 0.605, 2.846], [1.584, 4.637, 5.546], [6.628, 0.552, 0.575], [7.364, 5.648, 11.286], [10.416, 8.326, 2.035], [10.923, 13.331, 8.292], [9.607, 10.119, 9.308], [4.249, 7.557, 12.503], [12.229, 6.178, 13.289], [0.471, 4.29, 9.291], [0.582, 8.547, 1.2], [12.885, 13.202, 1.1], [5.348, 5.667, 5.777], [2.767, 13.557, 12.919], [3.698, 1.967, 9.384], [9.351, 11.636, 5.504]], "Sb": [[6.524, 11.038, 12.225], [12.085, 2.665, 6.025], [7.879, 5.806, 8.645], [6.936, 12.996, 10.001], [9.348, 5.547, 5.194], [1.422, 4.704, 1.229], [10.939, 3.188, 10.665], [0.018, 12.201, 5.898], [1.454, 10.634, 10.943], [13.849, 8.309, 8.321], [7.915, 9.202, 5.07], [5.043, 11.985, 6.178]], "Te": [[13.168, 0.683, 8.282], [1.56, 7.415, 12.845], [10.52, 3.569, 3.663], [3.581, 11.271, 13.765], [9.807, 7.781, 8.023], [1.445, 0.871, 0.982], [4.813, 1.373, 12.666], [1.863, 10.426, 2.495], [9.052, 9.594, 12.114], [9.153, 0.22, 6.492], [4.838, 5.141, 11.713], [5.31, 12.613, 2.135], [0.813, 13.383, 11.184], [8.324, 9.865, 2.265], [4.983, 9.251, 10.619], [2.064, 2.857, 11.233], [7.235, 2.529, 2.146], [11.029, 1.324, 0.343], [1.962, 6.584, 9.266], [4.587, 3.048, 2.76], [10.917, 7.888, 4.559], [1.783, 10.513, 8.098], [13.153, 3.625, 13.559], [1.984, 2.811, 7.457], [7.158, 10.738, 8.288], [3.099, 6.602, 4.8], [13.138, 5.303, 6.597], [3.914, 13.268, 9.12], [10.537, 11.869, 3.176], [11.426, 10.955, 7.174], [7.004, 6.204, 3.746], [1.062, 2.99, 3.579], [12.718, 9.567, 10.651], [11.408, 5.965, 10.752], [10.009, 3.22, 7.917], [6.616, 13.697, 4.517], [2.683, 13.402, 5.171], [9.935, 13.129, 10.642], [8.393, 3.325, 11.939], [6.111, 2.896, 8.779], [0.375, 9.594, 4.753], [8.885, 13.261, 0.02], [5.128, 9.724, 4.485], [13.759, 6.529, 2.704], [12.128, 9.55, 0.471], [9.697, 6.074, 0.78], [12.523, 13.807, 3.788], [5.861, 8.084, 0.612], [5.591, 7.167, 7.859], [5.571, 3.037, 6.059]]}}, "run_times": ["a learned potential's quench at 0.5 K/ps in LAMMPS, 4 melts to a run, 4 runs (400 atoms): 3,928 to 3,983 s each on 4 vCPUs (Intel Xeon).", "a learned potential's quench of 6 small cells in LAMMPS (81 atoms): 154 s on 4 vCPUs (Intel Xeon).", "r²SCAN-D3 relaxation, 6 runs (79 to 81 atoms): 239 to 449 s each on 16 vCPUs (AMD EPYC, Intel Xeon).", "r²SCAN-D3 single point, 6 runs (79 to 81 atoms): 7 to 27 s each on 16 vCPUs (AMD EPYC, Intel Xeon).", "HSE06 single point, 6 runs (79 to 81 atoms): 36 to 94 s each on 16 vCPUs (AMD EPYC, Intel Xeon)."]}